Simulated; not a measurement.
{"material": "P4/nmm LaCuOSe(101) on F-43m BN(100)", "family": "junctions of semiconductors and insulators", "design": {"substrate": "BN F-43m", "film": "LaCuOSe", "fit": 1}, "method": "One abrupt interface between two stoichiometric slabs in vacuum, at 0 K, with the film strained to the substrate. Indices are on the axes of each space group's standard setting. Each crystal was relaxed beforehand in r²SCAN+rVV10 in VASP. The learned potential PET-MAD ranked its faces and endings, and with D3 chose the arrangement, and but for magnetic metals and some other magnets set the film's thinning and inner displacements and each slab's far face, which DFT holds as they are. r²SCAN+rVV10 in our DFT code (PAW, 480 eV, dipole correction) relaxed up to 6 Å on each side of the interface, and the same atoms of each slab alone, for up to three pairs of endings. The values are those of the pair with the highest work of separation less the cost of its two cuts, which is the potential's. Band edges are those of the unstrained bulk crystals in HSE06, plus any spin–orbit shift from r²SCAN in VASP, lined up by the atoms' potentials in each slab's middle, and followed to the interface along any field there.", "check_against_measurements": {"summary": "The valence offsets were compared with published measurements on 103 pairs, whatever face was measured, and the conduction offsets on 40, many of them derived from measured gaps. They were 0.91 and 0.93 eV off (root mean square). Half of the valence offsets were within 0.38 eV, but 19 missed by over 1 eV, and the worst by 3.9 eV. Sorted afterwards, those with a face that is said to be made neutral by a partly filled plane, or with a warning of a field, did no better than predicting no change, and those with a gap of over 6 eV were about 1.2 eV off. The work and the dipole are unchecked. About a fifth of the library was added after this comparison: most of its magnets, ordered alloys and semimetals, every crystal of over 24 atoms, and those with Pr, Nd or a noble gas.", "properties": {"valence offset": {"bar": "missed, with a mean error in a change of 0.92 eV, against a bar of 0.35 and 1.76 for predicting no change", "least_change_taken_as_resolved": "0.95 eV"}, "conduction offset": {"bar": "missed, with a mean error in a change of 0.70 eV, against a bar of 0.35 and 1.42 for predicting no change", "least_change_taken_as_resolved": "0.95 eV"}}}, "warnings": ["BN's bare levels, and so the dipole, are those of its partly filled plane, and may be far from a real surface's.", "Nothing tests whether the two crystals would react, or whether this interface could be grown. Other faces, endings or oxygen contents can give very different values."], "caution": "Some of these results are doubtful; see the notes after them.", "substrate": {"formula": "BN", "space_group": "F-43m", "lattice_lengths_A": [3.611, 3.611, 3.611], "face": "(100)", "cells_in_the_ending": 2, "outer_planes_before_relaxing": "B, N₂ at 0.9 Å, B₂ at 1.8 Å, N₂ at 2.7 Å", "hse06_gap_eV": 5.79, "r2scan_rvv10_gap_without_spin_orbit_coupling_eV": 4.96, "spin_orbit_coupling_included": false, "bare_ionisation_energy_eV": 6.31, "bare_electron_affinity_eV": 0.52}, "film": {"formula": "LaCuOSe", "space_group": "P4/nmm", "lattice_lengths_A": [4.043, 4.043, 8.748], "face": "(101)", "cells_in_the_ending": 1, "outer_planes_before_relaxing": "La, CuO at 0.5 Å, Se at 1.1 Å, Se at 1.7 Å", "note": "The lattice lengths are the unstrained crystal's, and the bare levels the strained film's.", "hse06_gap_eV": 2.62, "r2scan_rvv10_gap_without_spin_orbit_coupling_eV": 1.82, "spin_orbit_coupling_included": true, "bare_ionisation_energy_eV": 3.29, "bare_electron_affinity_eV": 0.66}, "fit": "2 cells of LaCuOSe(101) on 12 of BN(100), with [010] along [02-1], in 78.2 Å² and 272 atoms; the film is strained by +4.5% and −3.9% in the plane and +0.1% along its normal", "values": {"valence_offset_eV": 0.41, "conduction_offset_eV": -2.75, "work_of_separation_J_per_m2": 1.52, "shortest_distance_across_A": 1.39, "interface_dipole_eV": -2.61, "alignment": "straddling (type I), with the lower conduction edge in LaCuOSe and the higher valence edge in LaCuOSe"}, "standard_errors": {}, "definitions": {"valence_offset_eV": "The film's valence edge less the substrate's.", "conduction_offset_eV": "The film's conduction edge less the substrate's.", "work_of_separation_J_per_m2": "The energy to part the interface into two relaxed slabs, with the film still strained.", "shortest_distance_across_A": "The shortest distance between an atom of the substrate and one of the film.", "interface_dipole_eV": "How far joining raises the film's levels against the substrate's, from where a common vacuum level puts them."}, "search": ["the learned potential PET-MAD, with D3's dispersion, relaxed 32 placings of 4 pairs of endings, and has a work of separation of 1.63 J/m² for this one", "BN(100) is made neutral by a partly filled outer plane, and ends, before relaxing and in 2 cells of its face, in B, N₂ at 0.9 Å, B₂ at 1.8 Å, N₂ at 2.7 Å", "LaCuOSe ends, before relaxing and in one cell of its face, in La, CuO at 0.5 Å, Se at 1.1 Å, Se at 1.7 Å"], "other_endings": ["in the same DFT with LaCuOSe ending in Se, CuO at 0.6 Å, La at 1.1 Å, La at 1.9 Å, which ranks 0.43 J/m² behind: valence offset +0.31 eV, conduction offset −2.86 eV, dipole −0.94 eV and work of separation 1.06 J/m² (its joined cell's furthest atom, of La, moved 1.03 Å; less sure, for next to no gap in the joined cell)", "in the same DFT with BN ending in N, B₂ at 0.9 Å, N₂ at 1.8 Å, B₂ at 2.7 Å and LaCuOSe ending in Se, CuO at 0.6 Å, La at 1.1 Å, La at 1.9 Å, which ranks 0.55 J/m² behind: valence offset +2.71 eV, conduction offset −0.46 eV, dipole −2.40 eV and work of separation 1.01 J/m² (its joined cell's furthest atom, of Se, moved 1.54 Å; less sure, for states deep in a bare slab's gap and a rearranged joined cell)"], "bonding": "shortest distance across 1.39 Å (O–B, the film's atom first); contacts within 1.17 times their covalent radii and 0.7 Å of both atoms' shortest: O–B 2.6 per nm² at 1.39–1.40 Å, Cu–N 2.6 per nm² at 1.99–2.04 Å, Cu–B 1.3 per nm² at 2.22 Å, Se–B 1.3 per nm² at 2.29 Å, La–N 5.1 per nm² at 2.43–2.51 Å, La–B 1.3 per nm² at 3.12 Å", "structure": {"cell_A": [[-2.553, 7.659, 0.0], [-10.212, 0.0, 0.0], [0.0, 0.0, 46.08]], "symbols": "B N N B B N N B B N N B B N N B B N N B B N N B B N N B B N N B B N N B B N N B B N N B B N N B B N N B B N N B B N N B B N N B B N N B B N N B B N N B B N N B B N N B B N N B B N N B B N N B B N N B B N N B B N N B B N N B B N N B B N N B B N N B B N N B B N N B B N N B B N N B B N N B B N N B B N N B B N N B B N N B B N N B B N N B B N N B B N N B B N N B B N N B B N N B B N N B La Cu O Se Se Cu O La La Cu O Se Se Cu O La La Cu O Se Se Cu O La La Cu O Se Se Cu O La La Cu O Se Se Cu O La La Cu O Se Se Cu O La La Cu O Se Se Cu O La La Cu O Se Se Cu O La La Cu O Se Se Cu O La La Cu O Se Se Cu O La", "substrate_atoms": 192, "positions_from_the_learned_potential_A": [[-5.11, 0.0, 6.89], [-5.11, 3.84, 7.27], [-5.11, 1.27, 7.27], [-6.38, 3.83, 8.17], [-6.38, 1.28, 8.17], [-6.37, 2.55, 9.08], [-3.84, 2.55, 9.08], [-5.11, 0.0, 9.99], [-5.11, 2.55, 9.99], [-5.11, 3.83, 10.88], [-5.11, 1.28, 10.88], [-6.38, 3.83, 11.78], [-6.38, 1.28, 11.78], [-6.38, 2.55, 12.68], [-3.83, 2.55, 12.68], [-5.11, 0.0, 13.59], [-5.11, 2.55, 13.59], [-5.11, 3.83, 14.49], [-5.11, 1.28, 14.49], [-3.83, 1.28, 15.39], [-6.38, 1.28, 15.39], [-6.38, 2.55, 16.29], [-3.83, 2.55, 16.29], [-7.66, 7.65, 17.18], [-5.11, 2.56, 17.19], [-5.1, 3.84, 18.09], [-5.11, 1.27, 18.07], [-3.84, 1.26, 18.97], [-6.38, 1.22, 18.97], [-6.34, 2.56, 19.93], [-3.83, 2.55, 19.87], [-5.06, 2.57, 20.33], [-7.66, 2.55, 6.89], [-7.66, 6.39, 7.27], [-7.66, 3.82, 7.27], [-8.94, 6.38, 8.17], [-8.93, 3.83, 8.17], [-8.92, 5.11, 9.08], [-6.4, 5.11, 9.08], [-7.66, 2.55, 9.99], [-7.66, 5.11, 9.99], [-7.66, 6.38, 10.88], [-7.66, 3.83, 10.88], [-8.94, 6.38, 11.78], [-8.94, 3.83, 11.78], [-8.94, 5.11, 12.68], [-6.38, 5.11, 12.68], [-7.66, 2.55, 13.59], [-7.66, 5.11, 13.59], [-7.66, 6.38, 14.49], [-7.66, 3.83, 14.49], [-6.38, 3.83, 15.39], [-8.94, 3.83, 15.39], [-8.94, 5.11, 16.29], [-6.38, 5.11, 16.29], [-7.66, 2.56, 17.2], [-7.66, 5.1, 17.19], [-7.66, 6.39, 18.06], [-7.66, 3.81, 18.1], [-6.37, 3.89, 19.0], [-8.94, 3.86, 19.02], [-8.85, 5.13, 19.9], [-6.4, 5.12, 19.87], [-7.58, 4.96, 20.64], [-10.21, 5.11, 6.89], [-7.66, 1.29, 7.27], [-10.21, 6.38, 7.27], [-8.94, 1.28, 8.17], [-11.49, 6.38, 8.17], [-11.48, 7.66, 9.08], [-8.95, 7.66, 9.08], [-10.21, 5.11, 9.99], [-7.66, 0.0, 9.99], [-7.66, 1.28, 10.88], [-10.21, 6.38, 10.88], [-8.94, 1.28, 11.78], [-11.49, 6.38, 11.78], [-8.94, 0.0, 12.68], [-8.94, 7.66, 12.68], [-10.21, 5.11, 13.59], [-7.66, 0.0, 13.59], [-7.66, 1.28, 14.49], [-10.21, 6.38, 14.49], [-8.94, 6.38, 15.39], [-11.49, 6.38, 15.39], [-8.94, 0.0, 16.29], [-6.38, 0.0, 16.29], [-10.21, 5.11, 17.2], [-10.22, 7.65, 17.2], [-7.67, 1.3, 18.09], [-10.22, 6.36, 18.09], [-8.9, 6.39, 19.0], [-11.49, 6.4, 19.04], [-8.85, 0.0, 19.92], [-6.4, 0.01, 19.82], [-10.13, 7.53, 20.59], [-0.0, 0.0, 6.89], [-10.21, 3.84, 7.27], [-10.21, 1.27, 7.27], [-1.28, 3.83, 8.17], [-1.28, 1.28, 8.17], [-1.26, 2.55, 9.08], [-8.95, 2.55, 9.08], [-10.21, 0.0, 9.99], [-10.21, 2.55, 9.99], [-10.21, 3.83, 10.88], [-10.21, 1.28, 10.88], [-1.28, 3.83, 11.78], [-1.28, 1.28, 11.78], [-1.28, 2.55, 12.68], [-8.94, 2.55, 12.68], [-10.21, 0.0, 13.59], [-10.21, 2.55, 13.59], [-10.21, 3.83, 14.49], [-10.21, 1.28, 14.49], [-8.94, 1.28, 15.39], [-1.28, 1.28, 15.39], [-1.28, 2.55, 16.29], [-8.94, 2.55, 16.29], [-12.76, 7.66, 17.2], [-10.21, 2.55, 17.21], [-10.21, 3.85, 18.1], [-10.21, 1.25, 18.1], [-8.94, 1.22, 19.03], [-1.29, 1.28, 18.99], [-1.27, 2.56, 19.82], [-9.02, 2.56, 19.96], [-10.32, 2.43, 20.5], [-2.56, 2.55, 6.89], [-2.55, 6.39, 7.27], [-2.55, 3.82, 7.27], [-3.83, 6.38, 8.17], [-3.83, 3.83, 8.17], [-3.82, 5.11, 9.08], [-11.5, 5.11, 9.08], [-2.55, 2.55, 9.99], [-2.55, 5.11, 9.99], [-2.55, 6.38, 10.88], [-2.55, 3.83, 10.88], [-3.83, 6.38, 11.78], [-3.83, 3.83, 11.78], [-3.83, 5.11, 12.68], [-11.49, 5.11, 12.68], [-2.55, 2.55, 13.59], [-2.55, 5.11, 13.59], [-2.55, 6.38, 14.49], [-2.55, 3.83, 14.49], [-1.28, 3.83, 15.39], [-3.83, 3.83, 15.39], [-3.83, 5.11, 16.29], [-11.49, 5.11, 16.29], [-2.55, 2.56, 17.19], [-2.55, 5.11, 17.2], [-2.55, 6.4, 18.11], [-2.55, 3.83, 18.08], [-1.29, 3.84, 19.0], [-3.81, 3.86, 19.0], [-3.77, 5.1, 19.87], [-11.52, 5.09, 19.93], [-2.58, 5.17, 20.57], [-5.11, 5.11, 6.89], [-2.55, 1.29, 7.27], [-5.11, 6.38, 7.27], [-3.83, 1.28, 8.17], [-6.38, 6.38, 8.17], [-6.37, 7.66, 9.08], [-3.84, 7.66, 9.08], [-5.11, 5.11, 9.99], [-2.55, 0.0, 9.99], [-2.55, 1.28, 10.88], [-5.11, 6.38, 10.88], [-3.83, 1.28, 11.78], [-6.38, 6.38, 11.78], [-3.83, 0.0, 12.68], [-3.83, 7.66, 12.68], [-5.11, 5.11, 13.59], [-2.55, 0.0, 13.59], [-2.55, 1.28, 14.49], [-5.11, 6.38, 14.49], [-3.83, 6.38, 15.39], [-6.38, 6.38, 15.39], [-3.83, 0.0, 16.29], [-1.28, 0.0, 16.29], [-5.1, 5.11, 17.19], [-5.1, 7.65, 17.19], [-2.56, 1.28, 18.08], [-5.1, 6.37, 18.09], [-3.83, 6.35, 19.02], [-6.4, 6.35, 19.0], [-3.84, 0.0, 19.84], [-3.89, 7.65, 19.92], [-5.18, 7.64, 20.38], [-3.55, 1.38, 39.19], [-11.65, 6.58, 38.25], [-6.38, 6.82, 38.93], [-1.98, 4.26, 38.43], [-9.56, 7.55, 37.7], [-10.03, 5.19, 36.89], [-3.87, 1.28, 37.02], [-6.89, 6.62, 36.55], [-3.3, 5.78, 35.66], [-10.06, 7.22, 35.27], [-5.02, 7.33, 35.2], [-10.7, 4.83, 34.54], [-5.58, 0.54, 33.98], [-8.74, 5.83, 33.34], [-3.61, 5.74, 33.36], [-5.29, 7.27, 32.83], [-11.98, 6.46, 32.05], [-5.99, 0.25, 31.53], [-2.18, 4.17, 31.52], [-9.15, 5.54, 30.89], [-4.01, 1.21, 30.31], [-7.16, 6.51, 29.67], [-12.25, 6.41, 29.69], [-2.44, 4.12, 29.16], [-10.41, 7.14, 28.37], [-4.41, 0.92, 27.86], [-10.82, 4.84, 27.85], [-7.57, 6.22, 27.22], [-3.73, 5.7, 26.56], [-5.66, 7.04, 25.9], [-10.7, 7.06, 25.97], [-11.14, 4.77, 25.56], [-6.28, 0.04, 24.68], [-4.5, 5.13, 24.2], [-9.25, 5.44, 24.23], [-6.05, 6.89, 23.44], [-2.59, 5.71, 22.71], [-2.64, 3.27, 22.75], [-10.0, 7.35, 21.99], [-10.05, 5.03, 21.98], [-4.82, 5.21, 39.19], [-10.37, 2.75, 38.25], [-5.1, 2.99, 38.93], [-0.7, 0.43, 38.43], [-8.28, 3.72, 37.7], [-8.76, 1.36, 36.89], [-5.15, 5.11, 37.02], [-5.61, 2.79, 36.55], [-2.03, 1.95, 35.66], [-8.79, 3.39, 35.27], [-3.74, 3.5, 35.2], [-9.42, 1.0, 34.54], [-6.85, 4.37, 33.98], [-7.46, 2.0, 33.34], [-2.33, 1.91, 33.36], [-4.01, 3.44, 32.83], [-10.7, 2.63, 32.05], [-7.26, 4.08, 31.53], [-0.9, 0.34, 31.52], [-7.87, 1.71, 30.89], [-5.28, 5.04, 30.31], [-5.89, 2.68, 29.67], [-10.97, 2.58, 29.69], [-1.17, 0.29, 29.16], [-9.13, 3.31, 28.37], [-5.69, 4.75, 27.86], [-9.54, 1.01, 27.85], [-6.3, 2.39, 27.22], [-2.41, 1.93, 26.62], [-4.35, 3.32, 26.01], [-9.39, 3.27, 26.02], [-9.76, 1.01, 25.5], [-7.47, 4.09, 24.87], [-3.26, 1.39, 24.45], [-7.83, 1.77, 24.28], [-4.9, 2.8, 23.38], [-10.78, 2.09, 22.67], [-4.1, 7.57, 22.07], [-7.68, 4.45, 21.93], [-7.68, 2.09, 21.95]], "relaxed_positions_A": [[-5.11, 0.0, 6.89], [-5.11, 3.84, 7.27], [-5.11, 1.27, 7.27], [-6.38, 3.83, 8.17], [-6.38, 1.28, 8.17], [-6.37, 2.55, 9.08], [-3.84, 2.55, 9.08], [-5.11, 0.0, 9.99], [-5.11, 2.55, 9.99], [-5.11, 3.83, 10.88], [-5.11, 1.28, 10.88], [-6.38, 3.83, 11.78], [-6.38, 1.28, 11.78], [-6.38, 2.55, 12.68], [-3.83, 2.55, 12.68], [-5.11, 0.0, 13.59], [-5.11, 2.55, 13.59], [-5.11, 3.83, 14.49], [-5.11, 1.28, 14.49], [-3.83, 1.28, 15.39], [-6.38, 1.28, 15.39], [-6.38, 2.55, 16.29], [-3.83, 2.55, 16.29], [-7.66, 7.65, 17.19], [-5.11, 2.56, 17.2], [-5.1, 3.84, 18.1], [-5.11, 1.27, 18.09], [-3.83, 1.27, 19.0], [-6.38, 1.22, 18.99], [-6.36, 2.55, 19.94], [-3.82, 2.56, 19.91], [-5.07, 2.59, 20.32], [-7.66, 2.55, 6.89], [-7.66, 6.39, 7.27], [-7.66, 3.82, 7.27], [-8.94, 6.38, 8.17], [-8.93, 3.83, 8.17], [-8.92, 5.11, 9.08], [-6.4, 5.11, 9.08], [-7.66, 2.55, 9.99], [-7.66, 5.11, 9.99], [-7.66, 6.38, 10.88], [-7.66, 3.83, 10.88], [-8.94, 6.38, 11.78], [-8.94, 3.83, 11.78], [-8.94, 5.11, 12.68], [-6.38, 5.11, 12.68], [-7.66, 2.55, 13.59], [-7.66, 5.11, 13.59], [-7.66, 6.38, 14.49], [-7.66, 3.83, 14.49], [-6.38, 3.83, 15.39], [-8.94, 3.83, 15.39], [-8.94, 5.11, 16.29], [-6.38, 5.11, 16.29], [-7.66, 2.56, 17.2], [-7.66, 5.11, 17.2], [-7.66, 6.39, 18.08], [-7.66, 3.81, 18.1], [-6.38, 3.89, 19.02], [-8.94, 3.87, 19.02], [-8.86, 5.13, 19.92], [-6.41, 5.11, 19.9], [-7.6, 4.95, 20.66], [-10.21, 5.11, 6.89], [-7.66, 1.29, 7.27], [-10.21, 6.38, 7.27], [-8.94, 1.28, 8.17], [-11.49, 6.38, 8.17], [-11.48, 7.66, 9.08], [-8.95, 7.66, 9.08], [-10.21, 5.11, 9.99], [-7.66, 0.0, 9.99], [-7.66, 1.28, 10.88], [-10.21, 6.38, 10.88], [-8.94, 1.28, 11.78], [-11.49, 6.38, 11.78], [-8.94, 0.0, 12.68], [-8.94, 7.66, 12.68], [-10.21, 5.11, 13.59], [-7.66, 0.0, 13.59], [-7.66, 1.28, 14.49], [-10.21, 6.38, 14.49], [-8.94, 6.38, 15.39], [-11.49, 6.38, 15.39], [-8.94, 0.0, 16.29], [-6.38, 0.0, 16.29], [-10.21, 5.11, 17.2], [-10.21, 7.65, 17.2], [-7.67, 1.29, 18.1], [-10.22, 6.37, 18.11], [-8.9, 6.39, 19.02], [-11.48, 6.38, 19.03], [-8.84, 0.02, 19.99], [-6.38, 0.01, 19.85], [-10.08, 7.45, 20.62], [-0.0, 0.0, 6.89], [-10.21, 3.84, 7.27], [-10.21, 1.27, 7.27], [-1.28, 3.83, 8.17], [-1.28, 1.28, 8.17], [-1.26, 2.55, 9.08], [-8.95, 2.55, 9.08], [-10.21, 0.0, 9.99], [-10.21, 2.55, 9.99], [-10.21, 3.83, 10.88], [-10.21, 1.28, 10.88], [-1.28, 3.83, 11.78], [-1.28, 1.28, 11.78], [-1.28, 2.55, 12.68], [-8.94, 2.55, 12.68], [-10.21, 0.0, 13.59], [-10.21, 2.55, 13.59], [-10.21, 3.83, 14.49], [-10.21, 1.28, 14.49], [-8.94, 1.28, 15.39], [-1.28, 1.28, 15.39], [-1.28, 2.55, 16.29], [-8.94, 2.55, 16.29], [-12.76, 7.66, 17.19], [-10.21, 2.56, 17.2], [-10.21, 3.85, 18.11], [-10.2, 1.25, 18.11], [-8.91, 1.25, 19.02], [-1.3, 1.29, 18.97], [-1.26, 2.55, 19.85], [-8.99, 2.57, 19.95], [-10.27, 2.29, 20.41], [-2.56, 2.55, 6.89], [-2.55, 6.39, 7.27], [-2.55, 3.82, 7.27], [-3.83, 6.38, 8.17], [-3.83, 3.83, 8.17], [-3.82, 5.11, 9.08], [-11.5, 5.11, 9.08], [-2.55, 2.55, 9.99], [-2.55, 5.11, 9.99], [-2.55, 6.38, 10.88], [-2.55, 3.83, 10.88], [-3.83, 6.38, 11.78], [-3.83, 3.83, 11.78], [-3.83, 5.11, 12.68], [-11.49, 5.11, 12.68], [-2.55, 2.55, 13.59], [-2.55, 5.11, 13.59], [-2.55, 6.38, 14.49], [-2.55, 3.83, 14.49], [-1.28, 3.83, 15.39], [-3.83, 3.83, 15.39], [-3.83, 5.11, 16.29], [-11.49, 5.11, 16.29], [-2.56, 2.56, 17.19], [-2.55, 5.11, 17.2], [-2.54, 6.4, 18.11], [-2.55, 3.82, 18.09], [-1.28, 3.83, 19.0], [-3.81, 3.87, 19.0], [-3.79, 5.1, 19.89], [-11.54, 5.1, 19.95], [-2.6, 5.15, 20.55], [-5.11, 5.11, 6.89], [-2.55, 1.29, 7.27], [-5.11, 6.38, 7.27], [-3.83, 1.28, 8.17], [-6.38, 6.38, 8.17], [-6.37, 7.66, 9.08], [-3.84, 7.66, 9.08], [-5.11, 5.11, 9.99], [-2.55, 0.0, 9.99], [-2.55, 1.28, 10.88], [-5.11, 6.38, 10.88], [-3.83, 1.28, 11.78], [-6.38, 6.38, 11.78], [-3.83, 0.0, 12.68], [-3.83, 7.66, 12.68], [-5.11, 5.11, 13.59], [-2.55, 0.0, 13.59], [-2.55, 1.28, 14.49], [-5.11, 6.38, 14.49], [-3.83, 6.38, 15.39], [-6.38, 6.38, 15.39], [-3.83, 0.0, 16.29], [-1.28, 0.0, 16.29], [-5.11, 5.11, 17.19], [-5.11, 7.65, 17.19], [-2.56, 1.28, 18.08], [-5.1, 6.37, 18.1], [-3.83, 6.34, 19.0], [-6.41, 6.33, 19.02], [-3.83, 0.0, 19.89], [-3.87, 7.65, 19.91], [-5.15, 7.62, 20.34], [-3.6, 1.26, 39.28], [-11.71, 6.46, 38.33], [-6.44, 6.7, 39.02], [-2.04, 4.14, 38.51], [-9.62, 7.43, 37.79], [-10.09, 5.07, 36.97], [-3.93, 1.16, 37.1], [-6.94, 6.51, 36.63], [-3.36, 5.66, 35.74], [-10.12, 7.1, 35.35], [-5.07, 7.21, 35.28], [-10.76, 4.71, 34.63], [-5.63, 0.42, 34.07], [-8.79, 5.72, 33.43], [-3.66, 5.62, 33.44], [-5.35, 7.16, 32.92], [-12.04, 6.35, 32.13], [-6.04, 0.13, 31.62], [-2.24, 4.05, 31.6], [-9.2, 5.42, 30.98], [-4.06, 1.09, 30.4], [-7.22, 6.39, 29.75], [-12.3, 6.29, 29.77], [-2.5, 4.0, 29.25], [-10.47, 7.02, 28.46], [-4.47, 0.8, 27.94], [-10.88, 4.72, 27.93], [-7.63, 6.1, 27.3], [-3.8, 5.57, 26.69], [-5.68, 7.05, 26.02], [-10.75, 6.94, 26.05], [-11.2, 4.64, 25.61], [-6.34, -0.08, 24.7], [-4.46, 5.11, 24.25], [-9.36, 5.3, 24.26], [-6.18, 6.7, 23.66], [-2.64, 5.74, 22.76], [-2.8, 3.26, 22.69], [-9.99, 7.22, 22.0], [-10.11, 4.86, 21.99], [-4.88, 5.09, 39.28], [-10.43, 2.63, 38.33], [-5.16, 2.87, 39.02], [-0.76, 0.31, 38.51], [-8.34, 3.6, 37.79], [-8.81, 1.24, 36.97], [-5.2, 4.99, 37.1], [-5.67, 2.68, 36.63], [-2.08, 1.84, 35.74], [-8.84, 3.27, 35.35], [-3.8, 3.38, 35.28], [-9.48, 0.88, 34.63], [-6.91, 4.25, 34.07], [-7.52, 1.89, 33.43], [-2.39, 1.79, 33.44], [-4.07, 3.33, 32.92], [-10.76, 2.52, 32.13], [-7.32, 3.96, 31.62], [-0.96, 0.22, 31.6], [-7.93, 1.59, 30.98], [-5.34, 4.92, 30.4], [-5.94, 2.56, 29.75], [-11.03, 2.46, 29.77], [-1.22, 0.17, 29.25], [-9.19, 3.19, 28.46], [-5.75, 4.63, 27.94], [-9.6, 0.9, 27.93], [-6.35, 2.27, 27.3], [-2.49, 1.8, 26.72], [-4.4, 3.21, 26.0], [-9.43, 3.16, 26.11], [-9.81, 0.9, 25.56], [-7.53, 4.01, 24.91], [-3.09, 1.29, 24.35], [-7.9, 1.66, 24.29], [-4.94, 2.72, 23.58], [-10.99, 2.02, 22.97], [-2.61, 7.98, 21.41], [-7.72, 4.36, 21.93], [-7.66, 2.02, 21.97]], "largest_force_eV_per_A": 0.208}, "notes_on_the_results": {"known_limit": "The crystals have begun to react or mix, which the values include, where atoms have lost at least half of their shortest bonds to their own crystal and are bonded to the other: 1 Cu of LaCuOSe (from Se to N). Where a line on other endings gives only their values, their warnings weren't printed. Such an ending may have a field, charge in its bands, next to no gap or rearranged atoms, as about half of those in a test of junctions did. Our DFT code often warns that a k-mesh, which is shifted off Γ, lacks the crystal's symmetry. For 107 bulk crystals with that warning, the HSE06 gaps were within 0.1 eV of VASP's. Its effect on the slabs is untested.", "warnings": ["The joined cell has rearranged, moving an atom of Cu in LaCuOSe by 1.8 Å, and another search could end elsewhere."]}, "run_times": ["structure search with the learned potential PET-MAD and D3 (272 atoms): 918 s on 16 vCPUs (AMD EPYC).", "r²SCAN+rVV10 potentials and edges of a bulk crystal in our DFT code, 2 runs (2 to 8 atoms): 5 s each on 16 vCPUs (AMD EPYC).", "HSE06 band edges of a bulk crystal in our DFT code, 2 runs (2 to 8 atoms): 6 to 14 s each on 16 vCPUs (AMD EPYC, Intel Xeon).", "r²SCAN+rVV10 relaxation of a slab in our DFT code, 8 runs (80 to 272 atoms): 71 to 2,571 s each on 16 vCPUs (AMD EPYC, Intel Xeon).", "r²SCAN+rVV10 single point of a slab in our DFT code, 7 runs (80 to 272 atoms): 45 to 526 s each on 16 vCPUs (AMD EPYC, Intel Xeon)."]}